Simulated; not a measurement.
{"series": "Wet etching by HF₂⁻, with 3 further water molecules: Si–GeH₃, with H or GeH₃ on the centre", "what_changes": "the number of GeH₃ groups on the centre", "about": "These values are gathered from the members' own records, and the series may have further members that aren't given here. A pair of members is compared in the methods that have both. The methods disagree on it if two put it in opposite orders, each by more than any stated margin, and it's otherwise too close to tell if one is within that margin. Signs are counted likewise. A percentage is null where the mean size is within the margin. Agreement between methods doesn't show that they're right.", "quantities": [{"quantity": "the free-energy barrier at 25 °C, in kJ/mol, as the largest rise from the separate reactants, their complex or an intermediate", "methods_and_checks": ["Each cluster is a free molecule, whose name gives the bond that breaks after a dash, or as atoms 1 and 2 of its SMILES, and one step's rate isn't a film's etch rate. The functionals' values are def2-TZVPD single points by PySCF 2.15.1, in SMD water unless another continuum is named, on B3LYP-D4's structures, which a learned potential proposed, and with B3LYP-D4's vibrations. Any CCSD(T) is Psi4 1.11's DLPNO, with MP2's correction to the basis limit and ωB97M-V's solvation. The separate reactants are the cluster alone, and the etchant with its waters, each at 1 mol/L but for water, which is pure. Every method's barrier is along the path whose top is the lowest found by ωB97M-V, though it may start from a minimum beside that path, and every method's highest free energy is on that same path, which needn't be the lowest by the other methods. These calculations missed their check against measurements. ωB97M-V's barriers are 13 kJ/mol (17%) off on average for molecules in water, and order 49 of 53 clearly different pairs rightly, but its differences are about as far off as the measured ones are large. Against films' etch rates it's 27 kJ/mol (30%) off for Si, Ge and their compounds, and 44 (54%) too low for metals' oxides. It orders only 24 of 35 clear pairs of films rightly, and wrongly makes nitride faster than silica in dilute HF, and Ge slower than Si in H₂O₂."], "members": [{"member": "SiH₃–GeH₃", "note": "Associative.", "ωB97M-V": 89.3, "PBE0-D3(BJ)": 91.0, "r²SCAN-D4": 79.7, "LC-ωPBE-D3(BJ)": 103.7, "CCSD(T)": 98.9, "ωB97M-V in C-PCM": 87.0}, {"member": "SiH₂(GeH₃)–GeH₃", "note": "Associative. Its record lists a doubt.", "ωB97M-V": 85.2, "PBE0-D3(BJ)": 94.1, "r²SCAN-D4": 85.0, "LC-ωPBE-D3(BJ)": 111.0, "CCSD(T)": 102.3, "ωB97M-V in C-PCM": 84.2}, {"member": "SiH(GeH₃)₂–GeH₃", "note": "Associative. Its record lists a doubt.", "ωB97M-V": 98.5, "PBE0-D3(BJ)": 110.6, "r²SCAN-D4": 99.1, "LC-ωPBE-D3(BJ)": 125.9, "ωB97M-V in C-PCM": 101.5}, {"member": "Si(GeH₃)₃–GeH₃", "note": "Associative.", "ωB97M-V": 108.4, "PBE0-D3(BJ)": 119.4, "r²SCAN-D4": 110.8, "LC-ωPBE-D3(BJ)": 134.3, "ωB97M-V in C-PCM": 104.3}], "agreement": {"margin": 4.0, "all methods": {"on_each_member's_sign": {"agree": 4, "disagree": 0}, "on_each_pair's_order": {"agree": 4, "disagree": 1, "too_close_to_tell": 1}}, "PBE0-D3(BJ) against ωB97M-V": {"on_each_member's_sign": {"agree": 4, "disagree": 0}, "on_each_pair's_order": {"agree": 5, "disagree": 0, "too_close_to_tell": 1}, "mean_difference": 8.42, "mean_absolute_difference_as_percent_of_the_mean_size": 8.8, "mean_absolute_difference_in_changes_between_members_as_percent_of_their_mean_size": 42.3}, "r²SCAN-D4 against ωB97M-V": {"on_each_member's_sign": {"agree": 4, "disagree": 0}, "on_each_pair's_order": {"agree": 5, "disagree": 1}, "mean_difference": -1.7, "mean_absolute_difference_as_percent_of_the_mean_size": 3.4, "mean_absolute_difference_in_changes_between_members_as_percent_of_their_mean_size": 46.7}, "LC-ωPBE-D3(BJ) against ωB97M-V": {"on_each_member's_sign": {"agree": 4, "disagree": 0}, "on_each_pair's_order": {"agree": 5, "disagree": 1}, "mean_difference": 23.4, "mean_absolute_difference_as_percent_of_the_mean_size": 24.5, "mean_absolute_difference_in_changes_between_members_as_percent_of_their_mean_size": 49.6}, "ωB97M-V in C-PCM against ωB97M-V": {"on_each_member's_sign": {"agree": 4, "disagree": 0}, "on_each_pair's_order": {"agree": 4, "disagree": 0, "too_close_to_tell": 2}, "mean_difference": -1.1, "mean_absolute_difference_as_percent_of_the_mean_size": 2.7, "mean_absolute_difference_in_changes_between_members_as_percent_of_their_mean_size": 28.7}, "CCSD(T) against ωB97M-V": {"on_each_member's_sign": {"agree": 2, "disagree": 0}, "on_each_pair's_order": {"agree": 0, "disagree": 0, "too_close_to_tell": 1}, "mean_difference": 13.4, "mean_absolute_difference_as_percent_of_the_mean_size": 15.3, "mean_absolute_difference_in_changes_between_members_as_percent_of_their_mean_size": 182.9}}}, {"quantity": "the path's highest free energy above the separate reactants at 25 °C, in kJ/mol", "methods_and_checks": ["Each cluster is a free molecule, whose name gives the bond that breaks after a dash, or as atoms 1 and 2 of its SMILES, and one step's rate isn't a film's etch rate. The functionals' values are def2-TZVPD single points by PySCF 2.15.1, in SMD water unless another continuum is named, on B3LYP-D4's structures, which a learned potential proposed, and with B3LYP-D4's vibrations. Any CCSD(T) is Psi4 1.11's DLPNO, with MP2's correction to the basis limit and ωB97M-V's solvation. The separate reactants are the cluster alone, and the etchant with its waters, each at 1 mol/L but for water, which is pure. Every method's barrier is along the path whose top is the lowest found by ωB97M-V, though it may start from a minimum beside that path, and every method's highest free energy is on that same path, which needn't be the lowest by the other methods. These calculations missed their check against measurements. ωB97M-V's barriers are 13 kJ/mol (17%) off on average for molecules in water, and order 49 of 53 clearly different pairs rightly, but its differences are about as far off as the measured ones are large. Against films' etch rates it's 27 kJ/mol (30%) off for Si, Ge and their compounds, and 44 (54%) too low for metals' oxides. It orders only 24 of 35 clear pairs of films rightly, and wrongly makes nitride faster than silica in dilute HF, and Ge slower than Si in H₂O₂."], "members": [{"member": "SiH₃–GeH₃", "ωB97M-V": 89.3, "PBE0-D3(BJ)": 91.0, "r²SCAN-D4": 79.7, "LC-ωPBE-D3(BJ)": 103.7, "CCSD(T)": 98.9, "ωB97M-V in C-PCM": 87.0}, {"member": "SiH₂(GeH₃)–GeH₃", "ωB97M-V": 85.2, "PBE0-D3(BJ)": 94.1, "r²SCAN-D4": 85.0, "LC-ωPBE-D3(BJ)": 111.0, "CCSD(T)": 102.3, "ωB97M-V in C-PCM": 84.2}, {"member": "SiH(GeH₃)₂–GeH₃", "ωB97M-V": 98.5, "PBE0-D3(BJ)": 110.6, "r²SCAN-D4": 99.1, "LC-ωPBE-D3(BJ)": 125.9, "ωB97M-V in C-PCM": 101.5}, {"member": "Si(GeH₃)₃–GeH₃", "ωB97M-V": 108.4, "PBE0-D3(BJ)": 119.4, "r²SCAN-D4": 110.8, "LC-ωPBE-D3(BJ)": 134.3, "ωB97M-V in C-PCM": 104.3}], "agreement": {"margin": 4.0, "all methods": {"on_each_member's_sign": {"agree": 4, "disagree": 0}, "on_each_pair's_order": {"agree": 4, "disagree": 1, "too_close_to_tell": 1}}, "PBE0-D3(BJ) against ωB97M-V": {"on_each_member's_sign": {"agree": 4, "disagree": 0}, "on_each_pair's_order": {"agree": 5, "disagree": 0, "too_close_to_tell": 1}, "mean_difference": 8.42, "mean_absolute_difference_as_percent_of_the_mean_size": 8.8, "mean_absolute_difference_in_changes_between_members_as_percent_of_their_mean_size": 42.3}, "r²SCAN-D4 against ωB97M-V": {"on_each_member's_sign": {"agree": 4, "disagree": 0}, "on_each_pair's_order": {"agree": 5, "disagree": 1}, "mean_difference": -1.7, "mean_absolute_difference_as_percent_of_the_mean_size": 3.4, "mean_absolute_difference_in_changes_between_members_as_percent_of_their_mean_size": 46.7}, "LC-ωPBE-D3(BJ) against ωB97M-V": {"on_each_member's_sign": {"agree": 4, "disagree": 0}, "on_each_pair's_order": {"agree": 5, "disagree": 1}, "mean_difference": 23.4, "mean_absolute_difference_as_percent_of_the_mean_size": 24.5, "mean_absolute_difference_in_changes_between_members_as_percent_of_their_mean_size": 49.6}, "ωB97M-V in C-PCM against ωB97M-V": {"on_each_member's_sign": {"agree": 4, "disagree": 0}, "on_each_pair's_order": {"agree": 4, "disagree": 0, "too_close_to_tell": 2}, "mean_difference": -1.1, "mean_absolute_difference_as_percent_of_the_mean_size": 2.7, "mean_absolute_difference_in_changes_between_members_as_percent_of_their_mean_size": 28.7}, "CCSD(T) against ωB97M-V": {"on_each_member's_sign": {"agree": 2, "disagree": 0}, "on_each_pair's_order": {"agree": 0, "disagree": 0, "too_close_to_tell": 1}, "mean_difference": 13.4, "mean_absolute_difference_as_percent_of_the_mean_size": 15.3, "mean_absolute_difference_in_changes_between_members_as_percent_of_their_mean_size": 182.9}}}]}